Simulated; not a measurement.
{"material": "amorphous Si₇₉Y₁₅Al₆ oxynitride with 30% N", "family": "silicate, aluminate and oxynitride glasses", "design": {"Al": 6, "Mg": 0, "Sr": 0, "La": 0, "Y": 15, "Sc": 0, "Ta": 0, "Ti": 0, "nitrogen": 30}, "nominal_atomic_percent": {"Si": 29.84, "Y": 5.67, "Al": 2.27, "O": 43.56, "N": 18.67}, "method": "One small cell of this glass, which a learned potential quenched from the melt. r²SCAN in the DFT code relaxed the atoms without spin, in a cell whose volume the potential had set, and HSE06 was run on the result. A gap lies between a cell's highest filled and lowest empty levels at Γ, so tail and defect states count. The formation energy is from the elements' crystals and O₂ and N₂ molecules, with no correction. The quench is many orders of magnitude faster than any real melt's, and the glass has no hydrogen or pores, so a deposited film may be denser or lighter. This composition may crystallise, unmix or lose nitrogen when it is really melted.", "check_against_measurements": "None of these values has been checked against measurements.", "atoms_in_the_cell": {"Al": 2, "N": 15, "O": 36, "Si": 24, "Y": 5}, "shows_crystalline_order": false, "formation_energy_ev_per_atom": -2.462, "r2scan_gap_ev": 3.809, "hse06_gap_ev": 4.766, "relaxation": {"converged": true, "steps": 6, "energy_change_ev": -0.129, "largest_force_left_ev_per_angstrom": 0.043}, "structure_from_the_learned_potential": {"cubic_cell_side_angstrom": 10.216, "positions_angstrom": {"Al": [[9.303, 4.56, 9.364], [2.882, 5.176, 7.985]], "N": [[6.637, 5.281, 5.339], [6.153, 6.165, 8.055], [3.91, 2.997, 1.321], [7.842, 1.332, 8.719], [3.305, 9.062, 2.878], [6.93, 6.625, 3.243], [0.447, 3.828, 2.41], [7.411, 6.817, 0.307], [7.424, 8.596, 8.266], [4.171, 6.566, 4.27], [7.846, 3.87, 3.215], [3.216, 8.392, 0.293], [6.136, 8.034, 5.744], [4.14, 5.106, 6.604], [5.415, 5.536, 0.878]], "O": [[5.647, 2.375, 9.638], [2.995, 8.96, 5.277], [0.799, 1.645, 8.729], [0.295, 6.495, 1.482], [6.308, 3.373, 7.203], [1.247, 0.297, 0.531], [9.26, 10.077, 6.908], [2.631, 1.267, 4.123], [0.741, 4.663, 9.974], [2.627, 5.211, 1.61], [2.405, 6.933, 8.292], [4.295, 3.759, 4.287], [3.767, 4.711, 9.378], [10.01, 0.166, 4.453], [9.202, 6.399, 8.711], [7.47, 9.854, 3.982], [8.905, 3.155, 0.579], [4.764, 0.405, 1.109], [0.6, 1.978, 6.224], [8.824, 1.553, 2.475], [9.437, 5.806, 4.298], [9.59, 8.745, 9.72], [7.35, 4.259, 9.31], [3.372, 1.309, 9.336], [1.816, 3.922, 7.489], [5.59, 8.257, 1.745], [8.304, 1.936, 5.419], [6.634, 0.247, 6.535], [9.373, 9.41, 2.056], [4.632, 8.475, 8.064], [0.745, 6.739, 6.121], [2.09, 9.465, 8.37], [9.454, 3.584, 7.925], [5.075, 0.289, 4.554], [1.989, 4.934, 4.649], [1.517, 7.266, 3.725]], "Si": [[0.956, 5.052, 1.306], [8.889, 0.093, 3.28], [1.935, 0.624, 9.322], [6.445, 5.622, 9.683], [4.419, 1.792, 0.293], [3.936, 4.598, 0.747], [0.633, 2.885, 7.59], [3.033, 7.824, 4.07], [3.48, 10.183, 4.231], [3.64, 5.059, 5.008], [0.764, 6.101, 4.678], [5.882, 6.73, 4.621], [9.077, 3.245, 2.226], [9.592, 1.063, 5.758], [8.387, 7.661, 9.429], [5.808, 4.961, 6.866], [6.873, 2.725, 8.677], [6.048, 7.828, 7.53], [7.768, 0.001, 7.704], [4.242, 9.092, 1.409], [6.326, 6.821, 1.654], [6.347, 9.645, 5.159], [7.898, 5.361, 3.953], [3.227, 8.244, 8.862]], "Y": [[2.491, 3.084, 3.088], [9.312, 0.906, 0.241], [1.074, 8.433, 1.529], [6.499, 2.833, 4.756], [0.404, 7.984, 7.686]]}}, "structure_relaxed_by_dft": {"cubic_cell_side_angstrom": 10.216, "positions_angstrom": {"Al": [[9.313, 4.572, 9.33], [2.886, 5.161, 8.004]], "N": [[6.631, 5.276, 5.334], [6.159, 6.165, 8.073], [3.913, 2.995, 1.347], [7.823, 1.331, 8.717], [3.348, 9.042, 2.885], [6.934, 6.643, 3.255], [0.443, 3.853, 2.393], [7.445, 6.807, 0.316], [7.409, 8.598, 8.269], [4.181, 6.531, 4.247], [7.832, 3.908, 3.188], [3.21, 8.372, 0.309], [6.106, 8.027, 5.74], [4.146, 5.139, 6.61], [5.421, 5.545, 0.883]], "O": [[5.643, 2.38, 9.662], [3.025, 8.934, 5.275], [0.811, 1.648, 8.723], [0.307, 6.515, 1.44], [6.294, 3.386, 7.23], [1.246, 0.318, 0.55], [9.235, 10.081, 6.896], [2.621, 1.23, 4.089], [0.739, 4.665, 9.945], [2.629, 5.202, 1.596], [2.396, 6.932, 8.308], [4.3, 3.737, 4.292], [3.774, 4.686, 9.384], [9.99, 0.193, 4.441], [9.211, 6.421, 8.695], [7.457, 9.842, 3.992], [8.916, 3.141, 0.578], [4.765, 0.402, 1.134], [0.571, 1.99, 6.211], [8.805, 1.574, 2.492], [9.456, 5.822, 4.278], [9.576, 8.776, 9.687], [7.361, 4.263, 9.329], [3.374, 1.308, 9.37], [1.846, 3.9, 7.458], [5.617, 8.269, 1.71], [8.26, 1.927, 5.394], [6.607, 0.227, 6.551], [9.324, 9.422, 2.054], [4.624, 8.449, 8.085], [0.75, 6.719, 6.125], [2.086, 9.464, 8.392], [9.469, 3.597, 7.898], [5.075, 0.291, 4.552], [2.0, 4.922, 4.672], [1.539, 7.253, 3.728]], "Si": [[0.972, 5.061, 1.273], [8.86, 0.11, 3.278], [1.938, 0.633, 9.34], [6.457, 5.632, 9.704], [4.422, 1.79, 0.322], [3.941, 4.594, 0.756], [0.649, 2.883, 7.581], [3.061, 7.802, 4.058], [3.483, 10.159, 4.236], [3.648, 5.032, 5.01], [0.786, 6.092, 4.683], [5.877, 6.717, 4.62], [9.079, 3.256, 2.219], [9.557, 1.073, 5.75], [8.395, 7.668, 9.423], [5.812, 4.964, 6.882], [6.866, 2.727, 8.697], [6.032, 7.825, 7.538], [7.754, 0.004, 7.707], [4.25, 9.084, 1.398], [6.342, 6.831, 1.649], [6.34, 9.641, 5.169], [7.915, 5.383, 3.954], [3.216, 8.242, 8.88]], "Y": [[2.469, 3.075, 3.082], [9.317, 0.925, 0.257], [1.075, 8.44, 1.563], [6.474, 2.85, 4.68], [0.427, 7.973, 7.696]]}}, "run_times": ["a learned potential's quench at 7 K/ps in LAMMPS, 4 melts to a run, 4 runs (397 to 400 atoms): 3,218 to 3,415 s each on 4 vCPUs (Intel Xeon).", "a learned potential's quench of 6 small cells in LAMMPS (82 atoms): 282 s on 4 vCPUs (AMD EPYC).", "r²SCAN relaxation, 6 runs (79 to 82 atoms): 24 to 65 s each on 16 vCPUs (Intel Xeon).", "r²SCAN single point, 6 runs (79 to 82 atoms): 9 to 14 s each on 16 vCPUs (Intel Xeon).", "HSE06 single point, 6 runs (79 to 82 atoms): 27 to 31 s each on 16 vCPUs (Intel Xeon)."]}